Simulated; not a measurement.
{"material": "P-3m1 La₂O₃(01-11) on P2₁/m ZrSe₃(001)", "family": "junctions of semiconductors and insulators", "design": {"substrate": "ZrSe3", "film": "La2O3", "fit": 1}, "method": "One abrupt interface between two stoichiometric slabs in vacuum, at 0 K, with the film strained to the substrate. Indices are on the axes of each space group's standard setting. Each crystal was relaxed beforehand in r²SCAN+rVV10 in VASP. The learned potential PET-MAD ranked its faces and endings, and with D3 chose the arrangement, and but for magnetic metals and some other magnets set the film's thinning and inner displacements and each slab's far face, which DFT holds as they are. r²SCAN+rVV10 in our DFT code (PAW, 480 eV, dipole correction) relaxed up to 6 Å on each side of the interface, and the same atoms of each slab alone, for up to three pairs of endings. The values are those of the pair with the highest work of separation less the cost of its two cuts, which is the potential's less what the bare slabs gain in DFT. Band edges are those of the unstrained bulk crystals in HSE06, plus any spin–orbit shift from r²SCAN in VASP, lined up by the atoms' potentials in each slab's middle, and followed to the interface along any field there.", "check_against_measurements": {"summary": "The valence offsets were compared with published measurements on 103 pairs, whatever face was measured, and the conduction offsets on 40, many of them derived from measured gaps. They were 0.91 and 0.93 eV off (root mean square). Half of the valence offsets were within 0.38 eV, but 19 missed by over 1 eV, and the worst by 3.9 eV. Sorted afterwards, those with a face that is said to be made neutral by a partly filled plane, or with a warning of a field, did no better than predicting no change, and those with a gap of over 6 eV were about 1.2 eV off. The work and the dipole are unchecked. About a fifth of the library was added after this comparison: most of its magnets, ordered alloys and semimetals, every crystal of over 24 atoms, and those with Pr, Nd or a noble gas.", "properties": {"valence offset": {"bar": "missed, with a mean error in a change of 0.92 eV, against a bar of 0.35 and 1.76 for predicting no change", "least_change_taken_as_resolved": "0.95 eV"}, "conduction offset": {"bar": "missed, with a mean error in a change of 0.70 eV, against a bar of 0.35 and 1.42 for predicting no change", "least_change_taken_as_resolved": "0.95 eV"}}}, "warnings": ["Nothing tests how far the two crystals would react in time, or whether this interface could be grown. Other faces, endings or oxygen contents can give very different values."], "substrate": {"formula": "ZrSe3", "space_group": "P2_1/m", "lattice_lengths_A": [5.418, 3.761, 9.544], "face": "(001)", "cells_in_the_ending": 1, "outer_planes_before_relaxing": "Se₂, Zr at 1.7 Å, Se at 2.6 Å", "on_the_relaxed_bare_face": "each element's outermost atom lies at a depth of 0.0 Å for Se and 1.6 Å for Zr", "hse06_gap_eV": 0.95, "r2scan_rvv10_gap_without_spin_orbit_coupling_eV": 0.56, "spin_orbit_coupling_included": true, "bare_ionisation_energy_eV": 5.7, "bare_electron_affinity_eV": 4.75}, "film": {"formula": "La2O3", "space_group": "P-3m1", "lattice_lengths_A": [3.924, 3.924, 6.077], "face": "(01-11)", "cells_in_the_ending": 1, "outer_planes_before_relaxing": "O, LaO at 0.8 Å, La at 1.2 Å, O at 1.9 Å", "on_the_relaxed_bare_face": "each element's outermost atom lies at a depth of 0.0 Å for O and 0.7 Å for La", "note": "The lattice lengths are the unstrained crystal's, and the bare levels the strained film's.", "hse06_gap_eV": 5.27, "r2scan_rvv10_gap_without_spin_orbit_coupling_eV": 4.18, "spin_orbit_coupling_included": true, "bare_ionisation_energy_eV": 5.98, "bare_electron_affinity_eV": 0.71}, "fit": "3 cells of La₂O₃(01-11) on 4 of ZrSe₃(001), with [11-2-3] along [010], in 81.5 Å² and 201 atoms; the film is strained by +4.4% and −4.8% in the plane and +0.9% along its normal", "values": {"valence_offset_eV": -0.4, "conduction_offset_eV": 3.92, "work_of_separation_J_per_m2": 0.35, "shortest_distance_across_A": 2.96, "interface_dipole_eV": -0.12, "alignment": "straddling (type I), with the lower conduction edge in ZrSe₃ and the higher valence edge in ZrSe₃"}, "standard_errors": {}, "definitions": {"valence_offset_eV": "The film's valence edge less the substrate's.", "conduction_offset_eV": "The film's conduction edge less the substrate's.", "work_of_separation_J_per_m2": "The energy to part the interface into two relaxed slabs, with the film still strained.", "shortest_distance_across_A": "The shortest distance between an atom of the substrate and one of the film.", "interface_dipole_eV": "How far joining raises the film's levels against the substrate's, from where a common vacuum level puts them."}, "search": ["the learned potential PET-MAD, with D3's dispersion, relaxed 32 placings, and has a work of separation of 0.59 J/m² for this one", "ZrSe₃ ends, before relaxing and in one cell of its face, in Se₂, Zr at 1.7 Å, Se at 2.6 Å", "La₂O₃ ends, before relaxing and in one cell of its face, in O, LaO at 0.8 Å, La at 1.2 Å, O at 1.9 Å"], "other_endings": [], "bonding": "shortest distance across 2.96 Å (O–Se, the film's atom first); contacts within 1.17 times their covalent radii and 0.7 Å of both atoms' shortest: La–Se 4.9 per nm² at 3.43–3.71 Å", "structure": {"cell_A": [[-7.522, 0.0, 0.0], [-3.761, -10.835, 0.0], [0.0, 0.0, 60.48]], "symbols": "Se Se Zr Se Se Zr Se Se Se Se Zr Se Se Zr Se Se Se Se Zr Se Se Zr Se Se Se Se Zr Se Se Zr Se Se Se Se Zr Se Se Zr Se Se Se Se Zr Se Se Zr Se Se Se Se Zr Se Se Zr Se Se Se Se Zr Se Se Zr Se Se Se Se Zr Se Se Zr Se Se Se Se Zr Se Se Zr Se Se Se Se Zr Se Se Zr Se Se Se Se Zr Se Se Zr Se Se O La O La O O La O La O O La O La O O La O La O O La O La O O La O La O O La O La O O La O La O O La O La O O La O La O O La O La O O La O La O O La O La O O La O La O O La O La O O La O La O O La O La O O La O La O O La O La O O La O La O O La O La O", "substrate_atoms": 96, "positions_from_the_learned_potential_A": [[-6.58, -0.19, 6.51], [-6.59, -3.26, 6.54], [-4.7, -4.44, 8.16], [-4.7, -1.73, 9.15], [-6.58, -4.44, 10.14], [-6.58, -1.73, 11.13], [-4.7, -2.93, 12.73], [-4.7, -0.57, 12.79], [-6.58, -4.36, 15.97], [-6.58, -2.01, 16.03], [-4.7, -3.21, 17.63], [-4.7, -0.49, 18.6], [-6.58, -3.21, 19.62], [-6.58, -0.5, 20.59], [-4.7, -1.69, 22.2], [-4.7, -4.76, 22.25], [-6.58, -3.13, 25.43], [-6.58, -0.77, 25.49], [-4.7, -1.97, 27.09], [-4.7, -4.68, 28.09], [-6.59, -1.97, 29.09], [-6.62, -4.67, 30.04], [-4.67, -0.45, 31.63], [-4.69, -3.51, 31.68], [-2.82, -0.19, 6.51], [-2.83, -3.26, 6.54], [-8.47, -4.44, 8.16], [-0.94, -1.73, 9.15], [-2.82, -4.44, 10.14], [-2.82, -1.73, 11.13], [-8.46, -2.93, 12.73], [-0.94, -0.57, 12.79], [-2.82, -4.36, 15.97], [-2.82, -2.01, 16.03], [-8.46, -3.21, 17.63], [-0.94, -0.49, 18.6], [-2.82, -3.21, 19.62], [-2.82, -0.5, 20.59], [-0.94, -1.69, 22.2], [-8.46, -4.76, 22.25], [-2.82, -3.13, 25.43], [-2.82, -0.77, 25.49], [-0.94, -1.97, 27.09], [-8.48, -4.68, 28.09], [-2.81, -1.98, 29.09], [-2.82, -4.68, 30.07], [-0.95, -0.42, 31.8], [-8.42, -3.54, 31.84], [-6.58, -5.6, 6.51], [-6.59, -8.68, 6.54], [-4.7, -9.86, 8.16], [-4.7, -7.15, 9.15], [-6.58, -9.86, 10.14], [-6.58, -7.15, 11.13], [-4.7, -8.35, 12.73], [-4.7, -5.99, 12.79], [-6.58, -9.78, 15.97], [-6.58, -7.43, 16.03], [-4.7, -8.62, 17.63], [-4.7, -5.91, 18.6], [-6.58, -8.63, 19.62], [-6.58, -5.91, 20.59], [-4.7, -7.11, 22.2], [-4.7, -10.18, 22.25], [-6.58, -8.55, 25.43], [-6.58, -6.19, 25.49], [-4.7, -7.39, 27.09], [-4.67, -10.1, 28.08], [-6.59, -7.39, 29.07], [-6.57, -10.11, 30.01], [-4.78, -5.87, 31.6], [-4.69, -8.9, 31.63], [-2.82, -5.6, 6.51], [-10.35, -8.68, 6.54], [-8.47, -9.86, 8.16], [-8.46, -7.15, 9.15], [-10.34, -9.86, 10.14], [-2.82, -7.15, 11.13], [-8.46, -8.35, 12.73], [-8.46, -5.99, 12.79], [-10.34, -9.78, 15.97], [-2.82, -7.43, 16.03], [-8.46, -8.62, 17.63], [-8.46, -5.91, 18.6], [-10.34, -8.63, 19.62], [-2.82, -5.91, 20.59], [-8.46, -7.11, 22.2], [-8.46, -10.18, 22.25], [-10.34, -8.55, 25.43], [-2.82, -6.19, 25.49], [-8.46, -7.39, 27.09], [-8.46, -10.09, 28.07], [-2.82, -7.39, 29.09], [-10.32, -10.09, 30.07], [-8.53, -5.9, 31.73], [-8.37, -8.92, 31.69], [-5.96, -5.02, 53.97], [-5.52, -2.83, 53.34], [-2.65, -4.43, 52.89], [-1.67, -2.09, 52.79], [-7.45, -3.5, 52.1], [-4.91, -3.01, 51.07], [-3.14, -4.43, 50.37], [-1.93, -2.18, 50.2], [-6.92, -3.62, 49.85], [-5.21, -5.05, 49.14], [-2.63, -4.46, 48.05], [-2.14, -2.28, 47.34], [-7.18, -3.67, 47.1], [-4.69, -5.06, 46.86], [-4.2, -2.88, 46.15], [-1.62, -2.22, 45.06], [-7.39, -3.66, 44.35], [-4.91, -5.04, 44.11], [-3.67, -2.82, 43.87], [-1.93, -4.26, 43.16], [-6.87, -3.6, 42.06], [-5.13, -5.03, 41.35], [-3.89, -2.81, 41.12], [-8.93, -4.2, 40.88], [-0.91, -2.02, 40.17], [-4.61, -5.06, 39.09], [-4.16, -2.87, 38.36], [-1.64, -4.3, 38.07], [-6.69, -5.71, 37.84], [-6.18, -3.49, 37.18], [-3.61, -2.96, 36.14], [-1.89, -4.39, 35.4], [-7.14, -5.68, 35.38], [-5.6, -3.69, 34.91], [-3.86, -5.08, 34.42], [-7.21, -1.41, 53.97], [-10.54, -10.06, 53.34], [-3.9, -0.82, 52.89], [-6.68, -9.31, 52.79], [-4.94, -10.72, 52.1], [-9.92, -10.24, 51.07], [-4.4, -0.82, 50.37], [-6.95, -9.4, 50.2], [-0.65, -0.01, 49.85], [-6.46, -1.44, 49.14], [-3.89, -0.84, 48.05], [-7.16, -9.5, 47.34], [-0.91, -0.06, 47.1], [-5.94, -1.44, 46.86], [-9.21, -10.1, 46.15], [-6.63, -9.44, 45.06], [-1.13, -0.05, 44.35], [-6.16, -1.43, 44.11], [-8.69, -10.04, 43.87], [-3.18, -0.65, 43.16], [-4.36, -10.82, 42.06], [-6.38, -1.42, 41.35], [-8.91, -10.03, 41.12], [-2.66, -0.58, 40.88], [-5.93, -9.24, 40.17], [-5.87, -1.42, 39.09], [-9.16, -10.07, 38.34], [-2.92, -0.67, 38.07], [-7.94, -2.06, 37.84], [-11.18, -10.69, 37.16], [-8.63, -10.15, 36.09], [-3.18, -0.78, 35.39], [-0.95, -2.02, 35.42], [-6.91, -0.05, 34.88], [-5.24, -1.5, 34.42], [-4.7, -8.63, 53.97], [-4.27, -6.45, 53.34], [-8.91, -8.05, 52.89], [-7.94, -5.7, 52.79], [-6.2, -7.11, 52.1], [-3.66, -6.63, 51.07], [-9.41, -8.05, 50.37], [-8.2, -5.79, 50.2], [-5.67, -7.23, 49.85], [-3.95, -8.66, 49.14], [-8.9, -8.07, 48.05], [-8.41, -5.89, 47.34], [-5.92, -7.28, 47.1], [-3.43, -8.67, 46.86], [-2.94, -6.49, 46.15], [-7.89, -5.83, 45.06], [-6.14, -7.27, 44.35], [-3.65, -8.66, 44.11], [-2.42, -6.43, 43.87], [-8.2, -7.87, 43.16], [-5.62, -7.21, 42.06], [-3.87, -8.64, 41.35], [-2.64, -6.42, 41.12], [-7.67, -7.81, 40.88], [-7.18, -5.63, 40.17], [-3.36, -8.66, 39.09], [-2.89, -6.48, 38.35], [-7.87, -7.92, 38.17], [-5.45, -9.28, 37.84], [-4.89, -7.09, 37.15], [-2.3, -6.63, 36.12], [-8.18, -8.01, 35.25], [-5.92, -9.28, 35.37], [-4.35, -7.28, 34.86], [-10.22, -8.69, 34.29]], "relaxed_positions_A": [[-6.58, -0.19, 6.51], [-6.59, -3.26, 6.54], [-4.7, -4.44, 8.16], [-4.7, -1.73, 9.15], [-6.58, -4.44, 10.14], [-6.58, -1.73, 11.13], [-4.7, -2.93, 12.73], [-4.7, -0.57, 12.79], [-6.58, -4.36, 15.97], [-6.58, -2.01, 16.03], [-4.7, -3.21, 17.63], [-4.7, -0.49, 18.6], [-6.58, -3.21, 19.62], [-6.58, -0.5, 20.59], [-4.7, -1.69, 22.2], [-4.7, -4.76, 22.25], [-6.58, -3.13, 25.43], [-6.58, -0.77, 25.49], [-4.7, -1.97, 27.09], [-4.71, -4.68, 28.05], [-6.59, -1.97, 29.09], [-6.6, -4.68, 30.04], [-4.69, -0.46, 31.6], [-4.7, -3.51, 31.66], [-2.82, -0.19, 6.51], [-2.83, -3.26, 6.54], [-8.47, -4.44, 8.16], [-0.94, -1.73, 9.15], [-2.82, -4.44, 10.14], [-2.82, -1.73, 11.13], [-8.46, -2.93, 12.73], [-0.94, -0.57, 12.79], [-2.82, -4.36, 15.97], [-2.82, -2.01, 16.03], [-8.46, -3.21, 17.63], [-0.94, -0.49, 18.6], [-2.82, -3.21, 19.62], [-2.82, -0.5, 20.59], [-0.94, -1.69, 22.2], [-8.46, -4.76, 22.25], [-2.82, -3.13, 25.43], [-2.82, -0.77, 25.49], [-0.94, -1.97, 27.09], [-8.47, -4.68, 28.06], [-2.82, -1.98, 29.08], [-2.84, -4.68, 30.05], [-0.93, -0.43, 31.74], [-8.47, -3.52, 31.75], [-6.58, -5.6, 6.51], [-6.59, -8.68, 6.54], [-4.7, -9.86, 8.16], [-4.7, -7.15, 9.15], [-6.58, -9.86, 10.14], [-6.58, -7.15, 11.13], [-4.7, -8.35, 12.73], [-4.7, -5.99, 12.79], [-6.58, -9.78, 15.97], [-6.58, -7.43, 16.03], [-4.7, -8.62, 17.63], [-4.7, -5.91, 18.6], [-6.58, -8.63, 19.62], [-6.58, -5.91, 20.59], [-4.7, -7.11, 22.2], [-4.7, -10.18, 22.25], [-6.58, -8.55, 25.43], [-6.58, -6.19, 25.49], [-4.7, -7.39, 27.09], [-4.68, -10.1, 28.06], [-6.59, -7.39, 29.08], [-6.58, -10.1, 30.03], [-4.74, -5.87, 31.61], [-4.69, -8.91, 31.64], [-2.82, -5.6, 6.51], [-10.35, -8.68, 6.54], [-8.47, -9.86, 8.16], [-8.46, -7.15, 9.15], [-10.34, -9.86, 10.14], [-2.82, -7.15, 11.13], [-8.46, -8.35, 12.73], [-8.46, -5.99, 12.79], [-10.34, -9.78, 15.97], [-2.82, -7.43, 16.03], [-8.46, -8.62, 17.63], [-8.46, -5.91, 18.6], [-10.34, -8.63, 19.62], [-2.82, -5.91, 20.59], [-8.46, -7.11, 22.2], [-8.46, -10.18, 22.25], [-10.34, -8.55, 25.43], [-2.82, -6.19, 25.49], [-8.46, -7.39, 27.09], [-8.46, -10.09, 28.05], [-2.82, -7.39, 29.08], [-10.32, -10.09, 30.05], [-8.51, -5.88, 31.69], [-8.41, -8.94, 31.69], [-6.01, -5.05, 54.05], [-5.58, -2.86, 53.42], [-2.7, -4.46, 52.97], [-1.73, -2.12, 52.87], [-7.51, -3.53, 52.18], [-4.96, -3.04, 51.15], [-3.2, -4.46, 50.45], [-1.99, -2.21, 50.28], [-6.97, -3.65, 49.93], [-5.26, -5.08, 49.23], [-2.69, -4.49, 48.13], [-2.2, -2.31, 47.42], [-7.23, -3.7, 47.18], [-4.74, -5.09, 46.94], [-4.25, -2.91, 46.24], [-1.67, -2.25, 45.14], [-7.45, -3.69, 44.43], [-4.96, -5.08, 44.19], [-3.73, -2.85, 43.95], [-1.98, -4.29, 43.25], [-6.93, -3.63, 42.15], [-5.18, -5.06, 41.44], [-3.95, -2.84, 41.2], [-8.98, -4.23, 40.96], [-0.97, -2.05, 40.25], [-4.62, -5.06, 39.16], [-4.17, -2.89, 38.44], [-1.64, -4.31, 38.09], [-6.7, -5.69, 37.92], [-6.19, -3.49, 37.23], [-3.62, -2.97, 36.17], [-1.87, -4.38, 35.46], [-7.13, -5.69, 35.37], [-5.59, -3.65, 34.97], [-3.86, -5.05, 34.34], [-7.26, -1.44, 54.05], [-10.59, -10.09, 53.42], [-3.96, -0.85, 52.97], [-6.74, -9.34, 52.87], [-5.0, -10.75, 52.18], [-9.98, -10.27, 51.15], [-4.45, -0.85, 50.45], [-7.0, -9.43, 50.28], [-0.71, -0.04, 49.93], [-6.51, -1.47, 49.23], [-3.94, -0.87, 48.13], [-7.21, -9.54, 47.42], [-0.96, -0.09, 47.18], [-6.0, -1.48, 46.94], [-9.27, -10.14, 46.24], [-6.69, -9.47, 45.14], [-1.18, -0.08, 44.43], [-6.22, -1.46, 44.19], [-8.74, -10.07, 43.95], [-3.24, -0.68, 43.25], [-4.42, -10.85, 42.15], [-6.43, -1.45, 41.44], [-8.96, -10.06, 41.2], [-2.71, -0.62, 40.96], [-5.98, -9.28, 40.25], [-5.87, -1.44, 39.16], [-9.18, -10.1, 38.42], [-2.91, -0.69, 38.07], [-7.95, -2.06, 37.92], [-11.2, -10.7, 37.22], [-8.64, -10.18, 36.15], [-3.15, -0.78, 35.48], [-0.9, -2.06, 35.41], [-6.87, -0.03, 34.96], [-5.19, -1.46, 34.35], [-4.76, -8.66, 54.05], [-4.32, -6.48, 53.42], [-8.97, -8.08, 52.97], [-7.99, -5.73, 52.87], [-6.25, -7.14, 52.18], [-3.71, -6.66, 51.15], [-9.47, -8.08, 50.45], [-8.26, -5.82, 50.28], [-5.72, -7.26, 49.93], [-4.01, -8.69, 49.23], [-8.96, -8.1, 48.13], [-8.47, -5.92, 47.42], [-5.98, -7.31, 47.18], [-3.49, -8.7, 46.94], [-3.0, -6.52, 46.24], [-7.94, -5.86, 45.14], [-6.2, -7.3, 44.43], [-3.71, -8.69, 44.19], [-2.47, -6.46, 43.95], [-8.25, -7.9, 43.25], [-5.67, -7.24, 42.15], [-3.93, -8.68, 41.44], [-2.69, -6.45, 41.2], [-7.73, -7.84, 40.96], [-7.24, -5.66, 40.25], [-3.37, -8.67, 39.16], [-2.91, -6.5, 38.43], [-7.89, -7.93, 38.1], [-5.45, -9.28, 37.92], [-4.92, -7.1, 37.2], [-2.35, -6.6, 36.16], [-8.16, -8.0, 35.42], [-5.89, -9.3, 35.38], [-4.32, -7.25, 34.94], [-10.17, -8.67, 34.29]], "largest_force_eV_per_A": 0.06}, "run_times": ["structure search with the learned potential PET-MAD and D3 (201 atoms): 387 s on 16 vCPUs (AMD EPYC).", "r²SCAN+rVV10 potentials and edges of a bulk crystal in our DFT code, 2 runs (5 to 8 atoms): 6 to 10 s each on 16 vCPUs (AMD EPYC).", "HSE06 band edges of a bulk crystal in our DFT code, 2 runs (5 to 8 atoms): 7 to 9 s each on 16 vCPUs (AMD EPYC).", "r²SCAN+rVV10 relaxation of a slab in our DFT code, 3 runs (96 to 201 atoms): 110 to 1,536 s each on 16 vCPUs (AMD EPYC).", "r²SCAN+rVV10 single point of a slab in our DFT code, 3 runs (96 to 201 atoms): 82 to 604 s each on 16 vCPUs (AMD EPYC)."]}